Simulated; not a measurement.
{"material": "Fm-3m Ir₂P(111) on P-3m1 ZrSe₂(0001)", "family": "metals on semiconductors and insulators", "design": {"substrate": "ZrSe2", "film": "Ir2P", "fit": 1}, "method": "One abrupt interface between two stoichiometric slabs in vacuum, at 0 K, with the film strained to the substrate. Indices are on the axes of each space group's standard setting. Each crystal was relaxed beforehand in r²SCAN+rVV10 in VASP. The learned potential PET-MAD ranked its faces and endings, and with D3 chose the arrangement, and but for magnetic metals and some other magnets set the film's thinning and inner displacements and each slab's far face, which DFT holds as they are. r²SCAN+rVV10 in our DFT code (PAW, 480 eV, dipole correction) relaxed up to 6 Å on each side of the interface, and the same atoms of each slab alone, for up to three pairs of endings. The values are those of the pair with the highest work of separation less the cost of its two cuts, which is the potential's less what the bare slabs gain in DFT. Band edges are those of the unstrained bulk crystals in HSE06, plus any spin–orbit shift from r²SCAN in VASP, lined up by the atoms' potentials in each slab's middle, and followed to the interface along any field there.", "check_against_measurements": {"summary": "The barriers were compared with published measurements on 249 pairs, whatever face was measured and with a pair's two barriers related by its measured gap, and were 0.45 eV off for electrons and 0.53 for holes (root mean square), with the largest misses on wide gaps. Their differences between two substrates under one metal beat predicting none, though for electrons only narrowly without the gaps of over 5 eV, but those between two metals on one substrate didn't: they were 0.44 eV off against 0.38, though 70% of those measured at 0.2 eV or more had the right sign. The works were compared with those of 62 pairs, mostly from liquid drops on ceramics or glass and then raised by 28% (the median by which the solid metals' calculated surface energies exceed their liquids' measured surface tensions), and were 0.76 J/m² too high on average, most of all on nitrides, SiC and diamond, and their differences were worse than predicting none (1.04 against 0.54 J/m²). The dipole is unchecked. Where two metals' barriers were calculated to differ by 0.65 eV or more, the measured difference was typically a third of that, so a ranking of metals is the calculation's, and may not hold in real contacts. The 25 electron barriers that were calculated at 0.6 eV or less, with 1.5 eV or more for holes, were 0.5 eV too low on average. About a fifth of the library was added after this comparison: most of its magnets, ordered alloys and semimetals, every crystal of over 24 atoms, and those with Pr, Nd or a noble gas. Eleven electron barriers with those metals, seven of them Cr's, were then 0.77 eV off, or 0.43 without Cr on BN, which was 2.2 eV too low. Three more were stopped unfinished.", "properties": {"electron barrier": {"bar": "missed, with an error in a change of substrate of 0.63 eV, against a bar of 0.40 and 1.31 for predicting no change", "least_change_taken_as_resolved": "0.65 eV"}, "hole barrier": {"bar": "missed, with an error in a change of substrate of 0.80 eV, against a bar of 0.40 and 1.71 for predicting no change", "least_change_taken_as_resolved": "0.8 eV"}}, "failed": {"a barrier's change between two metals on one substrate": "an error of 0.44 eV, against a bar of 0.40 and 0.38 for predicting no change", "work of separation": "an error in a change of 1.04 J/m², against a bar of 0.45 and 0.54 for predicting no change"}}, "known_limit": "Against measurements of liquid metals on crystals with a gap, this method's works of separation did worse than predicting no change. They are those of ideal, clean faces, and can be many times the measured ones, above all on diamond, SiC and nitrides.", "warnings": ["Nothing tests how far the two crystals would react in time, or whether this interface could be grown. Other faces, endings or oxygen contents can give very different values."], "caution": "Some of these results are doubtful; see the notes after them.", "substrate": {"formula": "ZrSe2", "space_group": "P-3m1", "lattice_lengths_A": [3.796, 3.796, 6.192], "face": "(0001)", "cells_in_the_ending": 1, "outer_planes_before_relaxing": "Se, Zr at 1.6 Å", "on_the_relaxed_bare_face": "each element's outermost atom lies at a depth of 0.0 Å for Se and 1.6 Å for Zr", "hse06_gap_eV": 0.85, "r2scan_rvv10_gap_without_spin_orbit_coupling_eV": 0.6, "spin_orbit_coupling_included": true, "bare_ionisation_energy_eV": 5.94, "bare_electron_affinity_eV": 5.1}, "film": {"formula": "Ir2P", "space_group": "Fm-3m", "lattice_lengths_A": [5.531, 5.531, 5.531], "face": "(111)", "cells_in_the_ending": 1, "outer_planes_before_relaxing": "Ir, P at 0.8 Å, Ir at 1.6 Å", "on_the_relaxed_bare_face": "each element's outermost atom lies at a depth of 0.0 Å for Ir and 0.8 Å for P", "note": "The lattice lengths are the unstrained crystal's, and the bare levels the strained film's.", "bare_work_function_eV": 4.95}, "fit": "1 cell of Ir₂P(111) on 1 of ZrSe₂(0001), with [1-10] along [11-20], in 12.5 Å² and 24 atoms; the film is strained by −2.9% and −2.9% in the plane and +4.7% along its normal", "values": {"electron_barrier_eV": 0.14, "hole_barrier_eV": 0.71, "work_of_separation_J_per_m2": 1.44, "shortest_distance_across_A": 2.47, "interface_dipole_eV": -0.28}, "standard_errors": {"electron_barrier_eV": 0.2, "hole_barrier_eV": 0.2, "interface_dipole_eV": 0.2}, "definitions": {"electron_barrier_eV": "The substrate's conduction edge less the Fermi level.", "hole_barrier_eV": "The Fermi level less the substrate's valence edge.", "work_of_separation_J_per_m2": "The energy to part the interface into two relaxed slabs, with the film still strained.", "shortest_distance_across_A": "The shortest distance between an atom of the substrate and one of the film.", "interface_dipole_eV": "How far joining raises the film's levels against the substrate's, from where a common vacuum level puts them.", "standard_errors": "Rough allowances for tied endings, a field in a slab, charge in r²SCAN's bands or a semimetal's gap on the k-mesh. They aren't statistical, and leave out the method's own error."}, "search": ["the learned potential PET-MAD, with D3's dispersion, relaxed 32 placings, and has a work of separation of 1.57 J/m² for this one", "ZrSe₂ ends, before relaxing and in one cell of its face, in Se, Zr at 1.6 Å", "Ir₂P ends, before relaxing and in one cell of its face, in Ir, P at 0.8 Å, Ir at 1.6 Å"], "other_endings": [], "bonding": "shortest distance across 2.47 Å (Ir–Se, the film's atom first); contacts within 1.17 times their covalent radii and 0.7 Å of both atoms' shortest: Ir–Se 8.0 per nm² at 2.47 Å", "structure": {"cell_A": [[3.796, 0.0, 0.0], [-1.898, 3.287, 0.0], [0.0, 0.0, 50.4]], "symbols": "Se Zr Se Se Zr Se Se Zr Se Se Zr Se Ir P Ir Ir P Ir Ir P Ir Ir P Ir", "substrate_atoms": 12, "positions_from_the_learned_potential_A": [[1.9, 1.1, 7.37], [1.89, 3.28, 8.93], [-0.0, 2.19, 10.49], [1.9, 1.1, 13.51], [0.0, 0.0, 15.07], [-0.0, 2.19, 16.64], [1.9, 1.1, 19.7], [0.0, 0.0, 21.27], [-0.0, 2.19, 22.83], [1.9, 1.1, 25.8], [3.79, 0.0, 27.32], [-0.0, 2.2, 28.92], [0.01, 0.01, 43.03], [1.9, 1.1, 42.3], [0.0, 2.2, 41.36], [1.9, 1.11, 39.75], [0.0, 2.2, 38.89], [0.0, 0.01, 38.05], [0.0, 2.2, 36.4], [0.0, 0.01, 35.56], [1.9, 1.1, 34.71], [0.0, 0.01, 33.09], [1.9, 1.1, 32.18], [0.0, 2.2, 31.39]], "relaxed_positions_A": [[1.9, 1.1, 7.37], [1.89, 3.28, 8.93], [-0.0, 2.19, 10.49], [1.9, 1.1, 13.51], [0.0, 0.0, 15.07], [0.0, 2.19, 16.64], [1.9, 1.1, 19.7], [0.0, 0.0, 21.27], [0.0, 2.19, 22.83], [1.91, 1.1, 25.82], [3.8, 0.0, 27.35], [-0.0, 2.2, 28.98], [0.0, 0.01, 43.11], [1.9, 1.1, 42.38], [0.0, 2.2, 41.43], [1.9, 1.1, 39.83], [0.0, 2.2, 38.97], [0.0, 0.01, 38.13], [-0.0, 2.2, 36.46], [-0.01, 0.01, 35.63], [1.89, 1.11, 34.77], [-0.01, 0.01, 33.13], [1.89, 1.11, 32.25], [-0.01, 2.2, 31.44]], "largest_force_eV_per_A": 0.018}, "notes_on_the_results": {"warnings": ["The Fermi level has reached r²SCAN's own conduction band, whose carriers hold it back, so the barriers are less sure. The edges are read just behind the relaxed atoms."]}, "run_times": ["structure search with the learned potential PET-MAD and D3 (24 atoms): 64 s on 16 vCPUs (AMD EPYC).", "r²SCAN+rVV10 potentials and edges of a bulk crystal in our DFT code (3 atoms): 6 s on 16 vCPUs (AMD EPYC).", "HSE06 band edges of a bulk crystal in our DFT code (3 atoms): 7 s on 16 vCPUs (AMD EPYC).", "r²SCAN+rVV10 relaxation of a slab in our DFT code, 3 runs (12 to 24 atoms): 25 to 158 s each on 16 vCPUs (Intel Xeon).", "r²SCAN+rVV10 single point of a slab in our DFT code, 3 runs (12 to 24 atoms): 22 to 78 s each on 16 vCPUs (Intel Xeon)."]}